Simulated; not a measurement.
{"formula": "Zr5Mn4Zn", "space_group": "P4/mmm", "property": "magnetocrystalline anisotropy and orbital moments", "method": {"name": "r²SCAN with spin–orbit coupling, in the projected form, by second variation, summed by tetrahedra", "program": "dft", "known_error": "On 20 ferromagnetic metals in our tests, given their measured structures and orders, it had the measured easy direction for 16 and the anisotropy constant within a factor of two for 10, but another order can reverse its sign. r²SCAN has no unique form for spins that can tilt. On 60 random magnets with small cells, in the DFT code but with smearing, older PAW data and coarser k-meshes, the spin–orbit part in its multicollinear form, which we trust less, differed from the projected form's by a median of 21%, and had the other sign for 6. In the projected form, second variation came within 10% of self-consistent runs for 56 of the 58 of those that had both."}, "notes": ["The anisotropy is for 0 K, and includes the dipolar energy. We haven't tested the orbital moments against measurements.", "The remaining notes are on the crystal's structure and ground state.", "r²SCAN can give a metal moments that are too large, or that the real one lacks, and can choose the wrong order.", "r²SCAN's large moments on Mn made several metals' volumes over 5% too large in our tests."], "caution": "The crystal's structure or ground state is in some doubt; see the notes after the results.", "structure": {"cell": {"a": 3.092, "c": 19.729}, "sites": [["Zr", "1a", 0, 0, 0], ["Zr", "2g", 0, 0, 0.1992], ["Zr", "2g", 0, 0, 0.4008], ["Mn", "2h", 0.5, 0.5, 0.1013], ["Mn", "2h", 0.5, 0.5, 0.3008], ["Zn", "1d", 0.5, 0.5, 0.5]], "relaxed_in": "r²SCAN", "starting_structure": "a guess, made by putting other elements into a known structure and scaling its cell"}, "values": {"anisotropy_constant_MJ_per_m3": 0.29, "anisotropy_energy_meV_per_magnetic_atom": 0.086, "easy_axis": "c", "direction_is_clear_of_the_k_point_error": true, "orbital_moments_μB": {"spins along c": {"Zr1": -0.031, "Zr3": -0.026, "Mn1": -0.004, "Mn2": -0.004}, "spins along a": {"Zr1": -0.019, "Zr3": -0.016, "Mn1": 0.0, "Mn2": 0.002}}}, "ground_state": {"method": "r²SCAN", "program": "dft", "energy_above_hull_meV_per_atom": 105, "magnetic_order": "antiferromagnetic", "kind_of_order_is_decided_in_this_method": false}, "notes_on_the_results": {"notes": ["In the calculated order, spins are parallel out to 3.09 Å, and opposed in all of the Mn1–Mn2 pairs at 3.94 Å and in none of the Mn1–Mn1 pairs at 4.00 Å. An element's sites are numbered as they come in the structure. The real crystal's pattern can be another.", "Spin–orbit coupling is added to the collinear state by second variation. In r²SCAN the spin moments within atomic spheres are Zr1 ±0.73, Zr2 ±0.03, Zr3 ±0.54, Mn1 ±3.61, Mn2 ±3.70 μB. The magnetic atoms are taken to be those of Mn1 and Mn2.", "The easy axis is c. Spins at right angles to it, along a, cost 0.086 meV per magnetic atom more, so K = 0.292 MJ/m³, to within about 0.014 from the k-points and how they are summed.", "In meV per magnetic atom, the energy along a less that along c is made of +0.222 from spin–orbit coupling in second variation with smearing, +0.001 from removing the smearing and −0.137 from the dipolar fields between the atoms (without a sample's shape). Half the change in each element's spin–orbit energy is Zr +0.214, Mn +0.010, Zn −0.004. That splits what two elements cause together equally between them, and would add up to the first part if second order were exact.", "Orbital moments are means over a site's atoms, projected on orthogonalised (Löwdin) atomic orbitals, in second variation, and positive where parallel to the atom's spin.", "The dipolar part is summed over the spin density of the run without spin–orbit coupling. It leaves out each atom's field on itself, taking an atom to be all the points that lie nearest to it. With touching spheres as the atoms, it would be −0.138 meV per magnetic atom, in place of −0.137.", "In its projected form, r²SCAN sees the spin density only along the direction that is being tested, so a tilt of the spins away from that direction has no exchange field.", "The finest k-mesh has 1,152 points. The directions' energies are summed on it by tetrahedra, which have no smearing but converge more slowly with the k-mesh. The density, the spin and orbital moments and the elements' shares have a Gaussian smearing of 0.1 eV. The PAW data and the cutoff, of 528 eV, are the defaults of the DFT code.", "The remaining notes are on the crystal's structure and ground state.", "The crystal's relaxation moved far from the starting structure.", "The magnetic order is undecided, since the lowest states are too close to rank with confidence."]}, "run_times": {"this_property": ["r²SCAN single point (20 atoms, 144 k-points, spin-polarised): 37 s on 8 vCPUs (Intel Xeon).", "NumPy and SciPy, dipolar sum over the spin density: 7 s on 8 vCPUs (Intel Xeon).", "r²SCAN single point with force-theorem magnetic anisotropy, continued from the converged state, 2 runs (20 atoms, 144 k-points, spin-polarised): 1.7 min and 8.6 min (1,152-point k-mesh for the non-self-consistent bands) on 8 vCPUs (Intel Xeon).", "Together these used 88 vCPU-minutes."]}}